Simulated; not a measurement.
{"formula": "K2ZrTeSe2", "space_group": "Cmcm", "property": "orbital make-up of the electronic states", "method": {"name": "r²SCAN+rVV10, with Löwdin's projections of the states", "program": "our DFT code", "known_error": "In our tests on 61 crystals, our DFT code and VASP agreed within 0.05 eV on a centre and 1 point on a share nine times in ten, but another choice of orbitals often changes a share by 10 to 60% of itself, and typically moves a centre by 0.1 eV, or by 0.3 for an early metal's d and 0.7 for a metal's p."}, "notes": ["Our DFT code projects the states on free atoms' orbitals, made orthogonal by Löwdin's method, and our own script averages over energy, so counts and shares are approximate.", "A shell's centre is the mean energy of the middle 80% of its filled states, over all its element's atoms, and its marks are the means around their 10% and 90% points. Its count includes its share of the bonds, so a formally empty shell has one too.", "Energies are from the valence-band top, and states are counted down to −17 eV. A shell may have gaps between its marks, so its centre is a mean and needn't be a level. Weight in a distant band can pull a mark far out, and the centre too.", "The shares of the highest filled and the lowest empty state are means over any states that are degenerate with them. Those within 0.3 eV can differ, since a flatter band nearby can outweigh that state.", "The rest of the states lies in shells that aren't named, such as most elements' outer s, or in no orbital, as between the atoms. Most metals' empty p shells aren't projected on, so their neighbours' counts and shares take in part of that weight.", "These states are calculated without spin–orbit coupling, which would split Se 4p and Te 5p.", "The remaining notes are on the crystal's structure and ground state.", "Without spin–orbit coupling, a narrow gap in r²SCAN+rVV10 of a compound of Sb, Te, Hg or Tl can be too wide as well as too narrow."], "structure": {"cell": {"a": 12.076, "b": 9.294, "c": 7.097}, "sites": [["K", "8g", 0.1663, 0.185, 0.25], ["Zr", "4c", 0, 0.5797, 0.25], ["Te", "4c", 0, 0.8689, 0.25], ["Se", "8e", 0.3492, 0, 0]], "relaxed_in": "r²SCAN+rVV10", "starting_structure": "a guess, made by putting other elements into another crystal's structure, and relaxing or resizing it with learned potentials"}, "values": {"filled_shells": {"K 3p": {"electrons_per_atom": 6.0, "centre_eV": -14.02, "lower_mark_eV": -14.1, "upper_mark_eV": -13.9}, "Zr 4d": {"electrons_per_atom": 2.8, "centre_eV": null, "lower_mark_eV": null, "upper_mark_eV": -1.1}, "Te 5s": {"electrons_per_atom": 1.8, "centre_eV": -9.87, "lower_mark_eV": -10.0, "upper_mark_eV": -9.6}, "Te 5p": {"electrons_per_atom": 4.8, "centre_eV": -1.34, "lower_mark_eV": -2.3, "upper_mark_eV": -0.6}, "Se 4p": {"electrons_per_atom": 4.8, "centre_eV": -2.39, "lower_mark_eV": -3.6, "upper_mark_eV": -0.9}}, "shares_within_0.3_eV_of_the_valence_band_top_percent": {"Te 5p": 66, "Se 4p": 28, "Zr 4d": 3, "the rest": 2}, "shares_within_0.3_eV_of_the_conduction_band_bottom_percent": {"Zr 4d": 78, "Se 4p": 10, "Te 5p": 2, "the rest": 9}, "shares_of_the_highest_filled_state_percent": {"Te 5p": 66, "Se 4p": 32, "the rest": 2}, "shares_of_the_lowest_empty_state_percent": {"Zr 4d": 79, "Se 4p": 8, "Te 5p": 2, "the rest": 11}}, "ground_state": {"method": "r²SCAN+rVV10", "program": "our DFT code", "energy_above_hull_meV_per_atom": 5, "magnetic_order": "none"}, "notes_on_the_results": {"notes": ["Part of Zr 4d lies far down, among the s bands, which pull its lower mark down to −7.8 eV, and can pull its centre too, which comes out at −2.57 eV, so neither is given as a value.", "The highest energy at which K 3p holds most of the states is −13.91 eV, and the next band begins 0.90 eV above that.", "The remaining notes are on the crystal's structure and ground state.", "The crystal's relaxation began in space group C2/c with 12 atoms in the primitive cell, and ended within 0.03 Å of the higher symmetry of space group Cmcm."]}, "run_times": {"this_property": ["Our DFT code, r²SCAN+rVV10 single point with density of states (12 atoms, 4×4×4 k-mesh, 8×8×8 k-mesh for the density of states): 56 s on 16 vCPUs (Intel Xeon)."]}}